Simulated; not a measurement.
{"material": "Fd-3m LiGa(111) on F-43m SiGe(110)", "family": "metals on semiconductors and insulators", "design": {"substrate": "SiGe", "film": "LiGa", "fit": 1}, "method": "One abrupt interface between two stoichiometric slabs in vacuum, at 0 K, with the film strained to the substrate. Indices are on the axes of each space group's standard setting. Each crystal was relaxed beforehand in r²SCAN+rVV10 in VASP. The learned potential PET-MAD ranked its faces and endings, and with D3 chose the arrangement, and but for magnetic metals and some other magnets set the film's thinning and inner displacements and each slab's far face, which DFT holds as they are. r²SCAN+rVV10 in our DFT code (PAW, 480 eV, dipole correction) relaxed up to 6 Å on each side of the interface, and the same atoms of each slab alone, for up to three pairs of endings. The values are those of the pair with the highest work of separation less the cost of its two cuts, which is the potential's less what the bare slabs gain in DFT. Band edges are those of the unstrained bulk crystals in HSE06, plus any spin–orbit shift from r²SCAN in VASP, lined up by the atoms' potentials in each slab's middle, and followed to the interface along any field there.", "check_against_measurements": {"summary": "The barriers were compared with published measurements on 249 pairs, whatever face was measured and with a pair's two barriers related by its measured gap, and were 0.45 eV off for electrons and 0.53 for holes (root mean square), with the largest misses on wide gaps. Their differences between two substrates under one metal beat predicting none, though for electrons only narrowly without the gaps of over 5 eV, but those between two metals on one substrate didn't: they were 0.44 eV off against 0.38, though 70% of those measured at 0.2 eV or more had the right sign. The works were compared with those of 62 pairs, mostly from liquid drops on ceramics or glass and then raised by 28% (the median by which the solid metals' calculated surface energies exceed their liquids' measured surface tensions), and were 0.76 J/m² too high on average, most of all on nitrides, SiC and diamond, and their differences were worse than predicting none (1.04 against 0.54 J/m²). The dipole is unchecked. Where two metals' barriers were calculated to differ by 0.65 eV or more, the measured difference was typically a third of that, so a ranking of metals is the calculation's, and may not hold in real contacts. The 25 electron barriers that were calculated at 0.6 eV or less, with 1.5 eV or more for holes, were 0.5 eV too low on average. About a fifth of the library was added after this comparison: most of its magnets, ordered alloys and semimetals, every crystal of over 24 atoms, and those with Pr, Nd or a noble gas. Eleven electron barriers with those metals, seven of them Cr's, were then 0.77 eV off, or 0.43 without Cr on BN, which was 2.2 eV too low. Three more were stopped unfinished.", "properties": {"electron barrier": {"bar": "missed, with an error in a change of substrate of 0.63 eV, against a bar of 0.40 and 1.31 for predicting no change", "least_change_taken_as_resolved": "0.65 eV"}, "hole barrier": {"bar": "missed, with an error in a change of substrate of 0.80 eV, against a bar of 0.40 and 1.71 for predicting no change", "least_change_taken_as_resolved": "0.8 eV"}}, "failed": {"a barrier's change between two metals on one substrate": "an error of 0.44 eV, against a bar of 0.40 and 0.38 for predicting no change", "work of separation": "an error in a change of 1.04 J/m², against a bar of 0.45 and 0.54 for predicting no change"}}, "known_limit": "Against measurements of liquid metals on crystals with a gap, this method's works of separation did worse than predicting no change. They are those of ideal, clean faces, and can be many times the measured ones, above all on diamond, SiC and nitrides. Our DFT code often warns that a k-mesh, which is shifted off Γ, lacks the crystal's symmetry. For 107 bulk crystals with that warning, the HSE06 gaps were within 0.1 eV of VASP's. Its effect on the slabs is untested.", "warnings": ["Nothing tests how far the two crystals would react in time, or whether this interface could be grown. Other faces, endings or oxygen contents can give very different values."], "caution": "Some of these results are doubtful; see the notes after them.", "substrate": {"formula": "SiGe", "space_group": "F-43m", "lattice_lengths_A": [5.53, 5.53, 5.53], "face": "(110)", "cells_in_the_ending": 1, "outer_planes_before_relaxing": "SiGe, SiGe at 2.0 Å", "on_the_relaxed_bare_face": "each element's outermost atom lies at a depth of 0.0 Å for Ge and 0.8 Å for Si", "hse06_gap_eV": 1.01, "r2scan_rvv10_gap_without_spin_orbit_coupling_eV": 0.72, "spin_orbit_coupling_included": true, "bare_ionisation_energy_eV": 5.17, "bare_electron_affinity_eV": 4.16}, "film": {"formula": "LiGa", "space_group": "Fd-3m", "lattice_lengths_A": [6.139, 6.139, 6.139], "face": "(111)", "cells_in_the_ending": 1, "outer_planes_before_relaxing": "Li, Ga at 0.9 Å, Ga at 1.8 Å, Li at 2.7 Å", "on_the_relaxed_bare_face": "each element's outermost atom lies at a depth of 0.0 Å for Li and 1.1 Å for Ga", "note": "The lattice lengths are the unstrained crystal's, and the bare levels the strained film's.", "bare_work_function_eV": 3.22}, "fit": "5 cells of LiGa(111) on 4 of SiGe(110), with [1-21] along [1-10], in 86.5 Å² and 184 atoms; the film is strained by +4.0% and +1.9% in the plane and −0.4% along its normal", "values": {"electron_barrier_eV": 0.76, "hole_barrier_eV": 0.24, "work_of_separation_J_per_m2": 1.67, "shortest_distance_across_A": 2.44, "interface_dipole_eV": -1.71}, "standard_errors": {}, "definitions": {"electron_barrier_eV": "The substrate's conduction edge less the Fermi level.", "hole_barrier_eV": "The Fermi level less the substrate's valence edge.", "work_of_separation_J_per_m2": "The energy to part the interface into two relaxed slabs, with the film still strained.", "shortest_distance_across_A": "The shortest distance between an atom of the substrate and one of the film.", "interface_dipole_eV": "How far joining raises the film's levels against the substrate's, from where a common vacuum level puts them."}, "search": ["the learned potential PET-MAD, with D3's dispersion, relaxed 32 placings, and has a work of separation of 1.73 J/m² for this one", "SiGe ends, before relaxing and in one cell of its face, in SiGe, SiGe at 2.0 Å", "LiGa ends, before relaxing and in one cell of its face, in Li, Ga at 0.9 Å, Ga at 1.8 Å, Li at 2.7 Å", "the far face of SiGe, away from the interface, is capped with hydrogen, which the count of atoms includes"], "other_endings": [], "bonding": "shortest distance across 2.44 Å (Li–Ge, the film's atom first); contacts within 1.17 times their covalent radii and 0.7 Å of both atoms' shortest: Li–Ge 10.4 per nm² at 2.44–2.79 Å, Ga–Si 3.5 per nm² at 2.45–2.72 Å, Li–Si 5.8 per nm² at 2.49–2.74 Å, Ga–Ge 3.5 per nm² at 2.58–2.73 Å", "structure": {"cell_A": [[-7.821, 0.0, 0.0], [-3.911, -11.061, 0.0], [0.0, 0.0, 51.2]], "symbols": "Ge Si Ge Si Ge Si Ge Si Ge Si Ge Si Ge Si Ge Si Ge Si Ge Si Ge Si Ge Si H H Ge Si Ge Si Ge Si Ge Si Ge Si Ge Si Ge Si Ge Si Ge Si Ge Si Ge Si Ge Si H H Ge Si Ge Si Ge Si Ge Si Ge Si Ge Si Ge Si Ge Si Ge Si Ge Si Ge Si Ge Si H H Ge Si Ge Si Ge Si Ge Si Ge Si Ge Si Ge Si Ge Si Ge Si Ge Si Ge Si Ge Si H H Li Ga Ga Li Li Ga Ga Li Li Ga Ga Li Li Ga Ga Li Li Ga Ga Li Li Ga Ga Li Li Ga Ga Li Li Ga Ga Li Li Ga Ga Li Li Ga Ga Li Li Ga Ga Li Li Ga Ga Li Li Ga Ga Li Li Ga Ga Li Li Ga Ga Li Li Ga Ga Li Li Ga Ga Li Li Ga Ga Li Li Ga Ga Li Li Ga Ga Li", "substrate_atoms": 104, "positions_from_the_learned_potential_A": [[-5.86, -2.78, 7.96], [-3.9, -4.13, 7.95], [-7.81, -5.53, 9.88], [-5.86, -1.38, 9.88], [-5.86, -2.76, 11.84], [-7.82, -4.15, 11.84], [-7.82, -5.53, 13.79], [-5.87, -1.38, 13.79], [-5.87, -2.77, 15.75], [-7.82, -4.15, 15.75], [-7.82, -0.0, 17.7], [-5.87, -1.38, 17.7], [-5.87, -2.77, 19.66], [-7.82, -4.15, 19.66], [-7.82, -5.53, 21.61], [-5.87, -1.38, 21.61], [-5.87, -2.77, 23.57], [-7.82, -4.15, 23.57], [-7.83, -5.54, 25.53], [-5.88, -1.4, 25.57], [-5.86, -2.81, 27.52], [-7.85, -4.15, 27.48], [-7.93, -5.34, 29.55], [-5.81, -1.49, 29.57], [-5.86, -1.89, 6.71], [-3.9, -5.01, 6.74], [-1.95, -2.78, 7.96], [-7.81, -4.13, 7.95], [-3.9, -5.53, 9.88], [-1.95, -1.38, 9.88], [-1.95, -2.76, 11.84], [-3.91, -4.15, 11.84], [-3.91, -5.53, 13.79], [-1.96, -1.38, 13.79], [-1.96, -2.77, 15.75], [-3.91, -4.15, 15.75], [-3.91, -0.0, 17.7], [-1.96, -1.38, 17.7], [-1.96, -2.77, 19.66], [-3.91, -4.15, 19.66], [-3.91, -5.53, 21.61], [-1.96, -1.38, 21.61], [-1.96, -2.77, 23.57], [-3.91, -4.15, 23.57], [-3.91, -5.55, 25.48], [-1.95, -1.36, 25.49], [-1.96, -2.78, 27.39], [-3.89, -4.19, 27.42], [-3.89, -5.57, 29.33], [-2.01, -1.55, 29.41], [-1.95, -1.89, 6.71], [-7.81, -5.01, 6.74], [-5.86, -8.31, 7.96], [-3.9, -9.66, 7.95], [-7.81, -11.06, 9.88], [-5.86, -6.91, 9.88], [-5.86, -8.29, 11.84], [-7.82, -9.68, 11.84], [-3.91, 0.0, 13.79], [-5.87, -6.91, 13.79], [-5.87, -8.3, 15.75], [-7.82, -9.68, 15.75], [-7.82, -5.53, 17.7], [-5.87, -6.91, 17.7], [-5.87, -8.3, 19.66], [-7.82, -9.68, 19.66], [-3.91, 0.0, 21.61], [-5.87, -6.91, 21.61], [-5.87, -8.3, 23.57], [-7.82, -9.68, 23.57], [-3.92, -0.01, 25.5], [-5.87, -6.91, 25.52], [-5.89, -8.26, 27.5], [-7.83, -9.68, 27.43], [-3.89, -0.08, 29.3], [-5.92, -6.78, 29.47], [-5.86, -7.42, 6.71], [-3.9, -10.54, 6.74], [-9.77, -8.31, 7.96], [-7.81, -9.66, 7.95], [-11.72, -11.06, 9.88], [-9.77, -6.91, 9.88], [-9.77, -8.29, 11.84], [-3.91, -9.68, 11.84], [0.0, 0.0, 13.79], [-9.78, -6.91, 13.79], [-9.78, -8.3, 15.75], [-3.91, -9.68, 15.75], [-3.91, -5.53, 17.7], [-9.78, -6.91, 17.7], [-9.78, -8.3, 19.66], [-3.91, -9.68, 19.66], [0.0, 0.0, 21.61], [-9.78, -6.91, 21.61], [-9.78, -8.3, 23.57], [-3.91, -9.68, 23.57], [-3.91, -11.03, 25.57], [-9.78, -6.93, 25.55], [-9.77, -8.3, 27.53], [-3.93, -9.7, 27.6], [-0.08, -0.18, 29.53], [-9.69, -6.99, 29.58], [-9.77, -7.42, 6.71], [-7.81, -10.54, 6.74], [-10.1, -10.54, 44.49], [-7.5, -1.69, 43.49], [-4.9, -10.55, 42.79], [-10.13, -10.55, 41.78], [-7.55, -1.7, 40.83], [-4.95, -10.55, 40.0], [-10.17, -10.54, 39.09], [-7.56, -1.7, 38.21], [-4.96, -10.54, 37.33], [-10.18, -10.54, 36.45], [-7.39, -1.73, 35.57], [-5.1, -11.05, 34.51], [-9.93, -10.61, 33.49], [-7.54, -1.75, 32.92], [-4.62, -10.54, 31.96], [-3.23, -3.47, 30.46], [-2.28, -1.69, 44.49], [-3.59, -3.91, 43.49], [-4.9, -1.7, 42.79], [-2.31, -1.7, 41.78], [-3.64, -3.91, 40.83], [-4.95, -1.7, 40.0], [-2.35, -1.7, 39.09], [-3.65, -3.91, 38.21], [-4.96, -1.7, 37.33], [-2.35, -1.7, 36.45], [-3.72, -3.96, 35.56], [-4.15, -1.55, 34.33], [-2.23, -1.7, 32.01], [-3.68, -3.89, 32.97], [-5.16, -1.85, 31.96], [-5.79, -4.49, 31.09], [-2.28, -6.12, 44.49], [-3.59, -8.33, 43.49], [-4.9, -6.12, 42.79], [-2.31, -6.12, 41.78], [-3.64, -8.33, 40.83], [-4.95, -6.12, 40.0], [-2.35, -6.12, 39.09], [-3.65, -8.33, 38.21], [-4.96, -6.12, 37.33], [-2.35, -6.12, 36.45], [-3.74, -8.39, 35.57], [-5.01, -6.27, 34.27], [-2.19, -5.96, 33.91], [-3.66, -8.4, 32.99], [-5.66, -7.34, 31.81], [-5.97, -9.41, 29.92], [-6.19, -3.9, 44.49], [-7.5, -6.12, 43.49], [-8.81, -3.91, 42.79], [-6.22, -3.91, 41.78], [-7.55, -6.12, 40.83], [-8.87, -3.91, 40.0], [-6.26, -3.91, 39.09], [-7.56, -6.12, 38.21], [-8.87, -3.91, 37.33], [-6.26, -3.91, 36.45], [-7.57, -6.09, 35.59], [-1.36, -3.3, 34.44], [-6.33, -3.85, 33.83], [-7.56, -6.22, 33.05], [-8.58, -4.11, 31.91], [-3.19, -6.08, 31.62], [-6.19, -8.33, 44.49], [-7.5, -10.54, 43.49], [-8.81, -8.33, 42.79], [-6.22, -8.33, 41.78], [-7.55, -10.55, 40.83], [-8.87, -8.33, 40.0], [-6.26, -8.33, 39.09], [-7.56, -10.54, 38.21], [-8.87, -8.33, 37.33], [-6.26, -8.33, 36.45], [-7.59, -10.45, 35.64], [-9.01, -8.28, 34.71], [-6.5, -8.86, 33.71], [-7.66, -10.45, 31.82], [-9.04, -8.05, 31.98], [-9.91, -9.67, 30.2]], "relaxed_positions_A": [[-5.86, -2.78, 7.96], [-3.9, -4.13, 7.95], [-7.81, -5.53, 9.88], [-5.86, -1.38, 9.88], [-5.86, -2.76, 11.84], [-7.82, -4.15, 11.84], [-7.82, -5.53, 13.79], [-5.87, -1.38, 13.79], [-5.87, -2.77, 15.75], [-7.82, -4.15, 15.75], [-7.82, 0.0, 17.7], [-5.87, -1.38, 17.7], [-5.87, -2.77, 19.66], [-7.82, -4.15, 19.66], [-7.82, -5.53, 21.61], [-5.87, -1.38, 21.61], [-5.87, -2.77, 23.57], [-7.82, -4.15, 23.57], [-7.83, -5.54, 25.54], [-5.87, -1.4, 25.57], [-5.86, -2.8, 27.54], [-7.85, -4.14, 27.49], [-7.94, -5.31, 29.57], [-5.79, -1.48, 29.58], [-5.86, -1.89, 6.71], [-3.9, -5.01, 6.74], [-1.95, -2.78, 7.96], [-7.81, -4.13, 7.95], [-3.9, -5.53, 9.88], [-1.95, -1.38, 9.88], [-1.95, -2.76, 11.84], [-3.91, -4.15, 11.84], [-3.91, -5.53, 13.79], [-1.96, -1.38, 13.79], [-1.96, -2.77, 15.75], [-3.91, -4.15, 15.75], [-3.91, 0.0, 17.7], [-1.96, -1.38, 17.7], [-1.96, -2.77, 19.66], [-3.91, -4.15, 19.66], [-3.91, -5.53, 21.61], [-1.96, -1.38, 21.61], [-1.96, -2.77, 23.57], [-3.91, -4.15, 23.57], [-3.92, -5.54, 25.49], [-1.95, -1.37, 25.5], [-1.96, -2.77, 27.41], [-3.89, -4.18, 27.43], [-3.89, -5.56, 29.37], [-2.0, -1.56, 29.46], [-1.95, -1.89, 6.71], [-7.81, -5.01, 6.74], [-5.86, -8.31, 7.96], [-3.9, -9.66, 7.95], [-7.81, -11.06, 9.88], [-5.86, -6.91, 9.88], [-5.86, -8.29, 11.84], [-7.82, -9.68, 11.84], [-3.91, 0.0, 13.79], [-5.87, -6.91, 13.79], [-5.87, -8.3, 15.75], [-7.82, -9.68, 15.75], [-7.82, -5.53, 17.7], [-5.87, -6.91, 17.7], [-5.87, -8.3, 19.66], [-7.82, -9.68, 19.66], [-3.91, 0.0, 21.61], [-5.87, -6.91, 21.61], [-5.87, -8.3, 23.57], [-7.82, -9.68, 23.57], [-3.92, -0.01, 25.49], [-5.87, -6.91, 25.52], [-5.9, -8.27, 27.49], [-7.83, -9.68, 27.42], [-3.87, -0.07, 29.3], [-5.94, -6.77, 29.45], [-5.86, -7.42, 6.71], [-3.9, -10.54, 6.74], [-9.77, -8.31, 7.96], [-7.81, -9.66, 7.95], [-11.72, -11.06, 9.88], [-9.77, -6.91, 9.88], [-9.77, -8.29, 11.84], [-3.91, -9.68, 11.84], [0.0, 0.0, 13.79], [-9.78, -6.91, 13.79], [-9.78, -8.3, 15.75], [-3.91, -9.68, 15.75], [-3.91, -5.53, 17.7], [-9.78, -6.91, 17.7], [-9.78, -8.3, 19.66], [-3.91, -9.68, 19.66], [0.0, 0.0, 21.61], [-9.78, -6.91, 21.61], [-9.78, -8.3, 23.57], [-3.91, -9.68, 23.57], [-3.91, -11.04, 25.56], [-9.79, -6.92, 25.54], [-9.77, -8.29, 27.53], [-3.92, -9.71, 27.6], [-0.07, -0.17, 29.56], [-9.68, -6.98, 29.57], [-9.77, -7.42, 6.71], [-7.81, -10.54, 6.74], [-10.06, -10.52, 44.53], [-7.46, -1.68, 43.53], [-4.86, -10.53, 42.83], [-10.09, -10.53, 41.82], [-7.51, -1.68, 40.87], [-4.91, -10.53, 40.04], [-10.13, -10.53, 39.13], [-7.52, -1.68, 38.25], [-4.92, -10.52, 37.37], [-10.13, -10.52, 36.49], [-7.4, -1.72, 35.6], [-4.98, -10.9, 34.59], [-9.89, -10.57, 33.4], [-7.52, -1.73, 32.95], [-4.66, -10.5, 31.98], [-3.22, -3.46, 30.52], [-2.24, -1.67, 44.53], [-3.55, -3.89, 43.53], [-4.86, -1.68, 42.83], [-2.26, -1.68, 41.82], [-3.6, -3.89, 40.87], [-4.91, -1.68, 40.04], [-2.3, -1.68, 39.13], [-3.61, -3.89, 38.25], [-4.92, -1.68, 37.37], [-2.31, -1.68, 36.49], [-3.67, -3.95, 35.59], [-4.32, -1.58, 34.44], [-2.25, -1.68, 32.1], [-3.71, -3.91, 33.02], [-5.13, -1.82, 31.98], [-5.78, -4.48, 31.1], [-2.24, -6.1, 44.53], [-3.55, -8.31, 43.53], [-4.86, -6.1, 42.83], [-2.26, -6.1, 41.82], [-3.6, -8.32, 40.87], [-4.91, -6.1, 40.04], [-2.3, -6.1, 39.13], [-3.61, -8.31, 38.25], [-4.92, -6.1, 37.37], [-2.31, -6.1, 36.49], [-3.7, -8.35, 35.62], [-5.01, -6.28, 34.24], [-2.2, -6.0, 33.92], [-3.63, -8.39, 33.04], [-5.63, -7.36, 31.81], [-5.95, -9.4, 29.88], [-6.15, -3.89, 44.53], [-7.46, -6.1, 43.53], [-8.77, -3.89, 42.83], [-6.18, -3.89, 41.82], [-7.51, -6.1, 40.87], [-8.82, -3.89, 40.04], [-6.21, -3.89, 39.13], [-7.52, -6.1, 38.25], [-8.83, -3.89, 37.37], [-6.22, -3.89, 36.49], [-7.52, -6.1, 35.62], [-1.3, -3.39, 34.48], [-6.33, -3.87, 33.85], [-7.56, -6.22, 33.06], [-8.56, -4.09, 31.94], [-3.16, -6.07, 31.64], [-6.15, -8.31, 44.53], [-7.46, -10.52, 43.53], [-8.77, -8.31, 42.83], [-6.18, -8.31, 41.82], [-7.51, -10.53, 40.87], [-8.82, -8.31, 40.04], [-6.21, -8.31, 39.13], [-7.52, -10.53, 38.25], [-8.83, -8.31, 37.37], [-6.22, -8.31, 36.49], [-7.55, -10.46, 35.64], [-8.99, -8.3, 34.73], [-6.54, -8.85, 33.7], [-7.64, -10.4, 31.77], [-9.04, -8.07, 31.98], [-9.86, -9.65, 30.11]], "largest_force_eV_per_A": 0.017}, "notes_on_the_results": {"warnings": ["Alone, the slab of SiGe has states deep in its gap, as a face that isn't fully reconstructed does. Its bare levels, the dipole and the work may therefore be far from a real surface's, and so may the line-up where the crystals hardly bond.", "The joined cell has rearranged, moving an atom of Li in LiGa by 2.1 Å, and another search could end elsewhere."]}, "run_times": ["structure search with the learned potential PET-MAD and D3 (184 atoms): 524 s on 16 vCPUs (AMD EPYC).", "r²SCAN+rVV10 potentials and edges of a bulk crystal in our DFT code (2 atoms): 3 s on 16 vCPUs (AMD EPYC).", "HSE06 band edges of a bulk crystal in our DFT code (2 atoms): 4 s on 16 vCPUs (AMD EPYC).", "r²SCAN+rVV10 relaxation of a slab in our DFT code, 3 runs (80 to 184 atoms): 56 to 532 s each on 16 vCPUs (AMD EPYC, Intel Xeon).", "r²SCAN+rVV10 single point of a slab in our DFT code (184 atoms): 339 s on 60 vCPUs (Intel Xeon).", "r²SCAN+rVV10 single point of a slab in our DFT code, 2 runs (80 to 104 atoms): 127 to 190 s each on 16 vCPUs (Intel Xeon)."]}